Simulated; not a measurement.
{"capacitor": "A film of wurtzite GaN (0001), 8 cation planes thick, at the polar bulk's lattice, between Ru(0001) electrodes", "model": "It's a periodic stack at 0 K, which starts as one domain with abrupt, coherent interfaces, though the search may move their outermost anions. One slab of the electrode joins the film's top to the next image's bottom, which shorts the capacitor. The cell's area is 26.3 Å², each plane has 3 of the film's cations, and the electrodes are strained onto it. Unless a change is named, the film starts stoichiometric, in whole bilayers. Polarisation is counted from the flat, layered form's, so it points to the metal-polar face.", "method": "Plane-wave PAW DFT in VASP 6.6.1 at 520 eV, with 6 irreducible k-points, Gaussian smearing of 0.15 eV and no spin. For each face the learned potential PET-MAD proposed structures, from a basin-hopping search of the registry and the outermost atoms' places, at one orientation of the electrode. Where it found several low ones, they were ranked by three DFT steps each, in a film of 6 cation planes whose middle was held as in the bulk. The whole stack's atoms and its third cell vector were then relaxed in r²SCAN+rVV10, with PET-MAD proposing the steps. Every other method is a single point on that structure. A barrier is the distance from the Fermi level to the film's band edge, extrapolated to its outermost cations along the straight line of the electrostatic potential at its middle's atoms, whose slope is the field. In a polar (001) fluorite that line is fitted with a tail from each face, which falls to 31% a plane, so its field is the one that the middle would have without the faces' distortions. r²SCAN+rVV10's edges are those of a crystal that repeats the film's middle, on a Γ-centred mesh and without spin–orbit coupling. Each other method's edges are those, moved by its difference from r²SCAN+rVV10 in the bulk. r²SCAN+rVV10, PBEsol, LDA and RPBE, whose gaps are too small, are each self-consistent in the whole stack. The values with HSE06's edges keep r²SCAN+rVV10's potential and Fermi level in the stack. Here HSE06 is also self-consistent in the whole stack, electrode included, on a coarser mesh of 2 irreducible k-points. Its difference from r²SCAN+rVV10 on that mesh is added to r²SCAN+rVV10's values on the usual one. A hybrid isn't reliable in metals, so neither HSE06 value is a reference for the other. As a second code, Quantum ESPRESSO 7.5 repeats PBEsol on the same structure and k-points, with PseudoDojo's norm-conserving pseudopotentials at 84 Ry.", "known_errors": "These ideal interfaces miss our marks against measured ones, which are rough, oxidised and full of defects. Our 52 barriers with HSE06's edges are a mean of 0.6 eV (28%) off, counting three that we couldn't calculate as wholly wrong, and their changes between electrodes 0.47 eV (94%), with 71% of signs right. In GaN the Fermi level always came out too near the valence band, by up to 1.2 eV. In our own tests, HSE06 in the whole stack differed from its edges alone by a mean of 0.15 eV, and by up to 0.7 (25%). An electrode twice as thick moved two stacks' barriers by up to 0.07 eV (3%), and Quantum ESPRESSO matched VASP's PBEsol barriers to a mean of 0.01 eV (under 1%). Faces of nearly the same energy can have very different barriers, and the search can miss a lower one. Between HfO₂, Hf₀.₅Zr₀.₅O₂ and ZrO₂ on one electrode, beyond the usual shift between those films, 30% of the barriers differed by over 0.25 eV (14% of their mean), and the worst by 2.5 eV, which can reverse the change on switching. So such a difference may come from the face that was found, and not from the film or electrode.", "numerical_checks": "The relaxation took 10 DFT points, and left a largest force of 0.025 eV/Å. A single point with spin ended with no moment over 0.05 µB. A finer k-mesh moves PBEsol's barriers by up to 0.031 eV (1.6% of its gap), and the voltage across the film from 0.528 to 0.473 V (by 11%).", "the_film's_bulk": {"lattice": "stress-free", "atoms_in_its_cell": 4, "that_cell's_r²SCAN+rVV10_edges_A": [3.181, 3.181, 5.181], "angles_deg": [90.0, 90.0, 120.0], "gaps_eV": {"r²SCAN+rVV10": 2.32, "PBEsol": 1.91, "LDA": 1.96, "RPBE": 2.01, "TASK": 3.0, "HSE06": 3.25}, "the_polar_phase's_r²SCAN+rVV10_polarisation_across_the_film_uC_per_cm2": 133.9, "its_PBEsol_optical_permittivity": 5.9}, "the_electrodes": {"crystal": "hcp Ru", "face": "Ru(0001)", "r²SCAN+rVV10_bulk_a_b_c_A": [2.699, 2.699, 4.255], "principal_strains_to_fit_the_film_percent": [2.1, 2.1], "atomic_planes": 6, "atoms_in_its_first_plane": {"Ru": 4}}, "outcome_polarised_upwards": "It stays polar, with 101% of the bulk's polarisation across its middle.", "barriers_at_the_bottom_and_top_eV": {"HSE06's edges on r²SCAN+rVV10's line-up": {"for_electrons": [1.36, 1.91], "for_holes": [1.88, 1.33]}, "r²SCAN+rVV10": {"for_electrons": [0.98, 1.54], "for_holes": [1.32, 0.76]}, "PBEsol": {"for_electrons": [0.72, 1.25], "for_holes": [1.17, 0.64]}, "LDA": {"for_electrons": [0.77, 1.3], "for_holes": [1.18, 0.65]}, "RPBE": {"for_electrons": [0.78, 1.31], "for_holes": [1.22, 0.68]}, "HSE06 in the whole stack": {"for_electrons": [1.53, 2.05], "for_holes": [1.71, 1.19]}, "PBEsol in Quantum ESPRESSO": {"for_electrons": [0.72, 1.25], "for_holes": [1.19, 0.66]}}, "upward_field_in_the_film_MV_per_cm": {"r²SCAN+rVV10": 3.1, "PBEsol": 2.9, "LDA": 2.9, "RPBE": 2.9, "HSE06 in the whole stack": 2.9, "PBEsol in Quantum ESPRESSO": 2.9}, "barriers_on_the_coarser_mesh_eV": {"r²SCAN+rVV10": {"for_electrons": [0.9, 1.5], "for_holes": [1.4, 0.8]}, "HSE06": {"for_electrons": [1.45, 2.01], "for_holes": [1.79, 1.22]}}, "run_times": ["search for an interface's structure with the learned potential PET-MAD, 2 runs (48 atoms): 142 to 160 s each on 32 vCPUs (Intel Xeon).", "first relaxation of a capacitor with the learned potential PET-MAD, 5 runs (60 to 72 atoms): 10 to 12 s each on 8 vCPUs (Intel Xeon).", "PBEsol single points of a capacitor, and of a crystal that repeats its film's middle, in Quantum ESPRESSO (72 atoms): 1,134 s on 32 vCPUs (AMD EPYC)."]}